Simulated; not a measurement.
{"formula": "Cs2IrTe3O12", "space_group": "C2/m", "property": "magnetic ground state among collinear orders", "method": {"name": "r²SCAN", "program": "dft", "known_error": "On insulators without a U in our tests, it told rightly whether a magnet has a net moment or is an antiferromagnet in 124 of 135, missed measured ordered moments by 0.4 μB on average, and gave an order to 9 of 22 that really have none. Its competing phases and elements may have used any of our builds. Put on one zero, their energies agreed within 0.13 meV per atom in nine of ten, but about one magnetic run in fifty ended in another state."}, "notes": ["The moments are spins alone, and a site's is that within a sphere whose radius is about 0.4 of its atom's shortest bond. That holds only a third to three quarters of a 4d or 5d ion's spin.", "A label such as O1 counts that element's sites, in the structure's order.", "The values with spin–orbit coupling rest on a further run, with no atom moved and the spins started along c. All the others leave it out.", "The ground state's two gaps alone don't show whether spin–orbit coupling has inverted the bands.", "The magnetic orders were compared without spin–orbit coupling, which is strong on Ir, and can change which is lowest."], "caution": "Some of these results are doubtful; see the notes after them.", "structure": {"cell": {"a": 12.272, "b": 7.302, "c": 7.139, "beta": 124.12}, "sites": [["Cs", "4i", 0.3782, 0, 0.6303], ["Ir", "2a", 0, 0, 0], ["Te", "2c", 0, 0, 0.5], ["Te", "4e", 0.25, 0.25, 0], ["O", "4i", 0.075, 0, 0.3253], ["O", "4i", 0.3154, 0, 0.079], ["O", "8j", 0.1195, 0.2108, 0.0588], ["O", "8j", 0.1271, 0.1921, 0.6789]], "relaxed_in": "r²SCAN", "starting_structure": "a guess, made by putting other elements into another crystal's structure, and relaxing or resizing it with learned potentials"}, "values": {"magnetic_order": "ferromagnetic", "kind_of_order_is_decided_in_this_method": true, "net_moment_μB_per_formula_unit": 1.0, "magnetisation_T": 0.044, "site_moments_μB": {"Ir": 0.46, "O1": 0.08}, "with_spin_orbit": {"sizes_of_spin_moments_μB": {"Ir": 0.43}, "net_spin_moment_μB_per_formula_unit": 0.94}, "without_it_on_the_same_k_points": {"sizes_of_spin_moments_μB": {"Ir": 0.46}, "net_spin_moment_μB_per_formula_unit": 1.0}, "list_of_orders_from_another_structure_or_filling": [{"order": "parallel spins", "energy_meV_per_magnetic_atom": 0}, {"order": "spins opposed in 1/6 of the Ir–Ir pairs at 7.14 Å", "energy_meV_per_magnetic_atom": 7.6}, {"order": "spins opposed in 1/3 of the Ir–Ir pairs at 7.14 Å", "energy_meV_per_magnetic_atom": 17.5}, {"order": "spins opposed in 2/3 of the Ir–Ir pairs at 7.14 Å", "energy_meV_per_magnetic_atom": 31}, {"order": "spins opposed in all of the Ir–Ir pairs at 7.14 Å", "energy_meV_per_magnetic_atom": 67}]}, "ground_state": {"method": "r²SCAN", "program": "dft", "energy_above_hull_meV_per_atom": 0}, "notes_on_the_results": {"notes": ["By their coarse meshes of k-points, the list's energies can be several meV off.", "The runs in the list of orders had another structure, spin state or filling of the orbitals than the ground state, so their energies don't measure the coupling of its spins.", "The crystal's relaxation began in space group R-3m with 18 atoms in the primitive cell, and didn't keep that symmetry.", "This is the lowest state found from eight collinear starts. The list's distances and energies, per Ir, are from rougher runs with fewer k-points, on the structure to which parallel spins first relaxed. With the two compared states relaxed and with the full k-points, the best other state (spins opposed in 2/3 of the pairs at 7.14 Å) lies 2.9 meV per Ir higher. The list leaves out the state without moments, which lies at +119.", "Parallel spins gain 44 meV per Ir on leaving the crystal's symmetry, under which the electrons share a degenerate level's orbitals equally. That comes from filling some of those orbitals rather than others, together with the distortion, and mostly from the filling if the atoms hardly move.", "Without a U, the gap in r²SCAN of a compound with moments on an open d shell can be several times too narrow."]}}